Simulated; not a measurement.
{"formula": "Ba2ScO3Br", "space_group": "P4/nmm", "property": "Bader charges", "method": {"name": "r²SCAN, with Bader's analysis of the density", "program": "our DFT code", "known_error": "In our tests on over 100 crystals, our DFT code's and VASP's mean charges of an element differed by 0.01 e in the median, and by about 0.3 e at most, in perchlorates, where our DFT code's match a calculation with all the electrons."}, "notes": ["A Bader charge is not an oxidation state: in a salt it's usually smaller, and in an alloy it also counts how the atoms share the space.", "Our own script averages the atoms' charges, and gives any maximum of the density on a bond between two like atoms of a non-metal or metalloid to those atoms.", "The remaining notes are on the crystal's structure and ground state.", "The gap in r²SCAN is typically 20 to 30% too narrow, by our tests."], "structure": {"origin_choice": 2, "cell": {"a": 4.219, "c": 15.51}, "sites": [["Ba", "2c", 0.25, 0.25, 0.0923], ["Ba", "2c", 0.25, 0.25, 0.3342], ["Sc", "2c", 0.25, 0.25, 0.7966], ["O", "2c", 0.25, 0.25, 0.923], ["O", "4f", 0.75, 0.25, 0.2232], ["Br", "2c", 0.25, 0.25, 0.5796]], "relaxed_in": "r²SCAN", "starting_structure": "a guess, made by putting other elements into another crystal's structure, and relaxing or resizing it with learned potentials"}, "values": {"mean_charges_e": {"Ba": 1.53, "Sc": 2.01, "O": -1.43, "Br": -0.78}, "mean_basin_volumes_Å3": {"Ba": 24.0, "Sc": 9.0, "O": 15.3, "Br": 35.0}}, "ground_state": {"method": "r²SCAN", "program": "our DFT code", "energy_above_hull_meV_per_atom": 0, "magnetic_order": "none"}, "run_times": {"this_property": ["Our DFT code, r²SCAN single point with Bader charges (14 atoms, 243 k-points): 29 s on 4 vCPUs (Intel Xeon)."]}}